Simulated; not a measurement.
{"material": "P6₃/mmc Ti₂AlC(0001) on Fm-3m Be₂C(111)", "family": "metals on semiconductors and insulators", "design": {"substrate": "Be2C", "film": "Ti2AlC", "fit": 1}, "method": "One abrupt interface between two stoichiometric slabs in vacuum, at 0 K, with the film strained to the substrate. Indices are on the axes of each space group's standard setting. Each crystal was relaxed beforehand in r²SCAN+rVV10 in VASP. The learned potential PET-MAD ranked its faces and endings, and with D3 chose the arrangement, and but for magnetic metals and some other magnets set the film's thinning and inner displacements and each slab's far face, which DFT holds as they are. r²SCAN+rVV10 in our DFT code (PAW, 480 eV, dipole correction) relaxed up to 6 Å on each side of the interface, and the same atoms of each slab alone, for up to three pairs of endings. The values are those of the pair with the highest work of separation less the cost of its two cuts, which is the potential's less what the bare slabs gain in DFT. Band edges are those of the unstrained bulk crystals in HSE06, plus any spin–orbit shift from r²SCAN in VASP, lined up by the atoms' potentials in each slab's middle, and followed to the interface along any field there.", "check_against_measurements": {"summary": "The barriers were compared with published measurements on 249 pairs, whatever face was measured and with a pair's two barriers related by its measured gap, and were 0.45 eV off for electrons and 0.53 for holes (root mean square), with the largest misses on wide gaps. Their differences between two substrates under one metal beat predicting none, though for electrons only narrowly without the gaps of over 5 eV, but those between two metals on one substrate didn't: they were 0.44 eV off against 0.38, though 70% of those measured at 0.2 eV or more had the right sign. The works were compared with those of 62 pairs, mostly from liquid drops on ceramics or glass and then raised by 28% (the median by which the solid metals' calculated surface energies exceed their liquids' measured surface tensions), and were 0.76 J/m² too high on average, most of all on nitrides, SiC and diamond, and their differences were worse than predicting none (1.04 against 0.54 J/m²). The dipole is unchecked. Where two metals' barriers were calculated to differ by 0.65 eV or more, the measured difference was typically a third of that, so a ranking of metals is the calculation's, and may not hold in real contacts. The 25 electron barriers that were calculated at 0.6 eV or less, with 1.5 eV or more for holes, were 0.5 eV too low on average. About a fifth of the library was added after this comparison: most of its magnets, ordered alloys and semimetals, every crystal of over 24 atoms, and those with Pr, Nd or a noble gas. Eleven electron barriers with those metals, seven of them Cr's, were then 0.77 eV off, or 0.43 without Cr on BN, which was 2.2 eV too low. Three more were stopped unfinished.", "properties": {"electron barrier": {"bar": "missed, with an error in a change of substrate of 0.63 eV, against a bar of 0.40 and 1.31 for predicting no change", "least_change_taken_as_resolved": "0.65 eV"}, "hole barrier": {"bar": "missed, with an error in a change of substrate of 0.80 eV, against a bar of 0.40 and 1.71 for predicting no change", "least_change_taken_as_resolved": "0.8 eV"}}, "failed": {"a barrier's change between two metals on one substrate": "an error of 0.44 eV, against a bar of 0.40 and 0.38 for predicting no change", "work of separation": "an error in a change of 1.04 J/m², against a bar of 0.45 and 0.54 for predicting no change"}}, "known_limit": "Against measurements of liquid metals on crystals with a gap, this method's works of separation did worse than predicting no change. They are those of ideal, clean faces, and can be many times the measured ones, above all on diamond, SiC and nitrides. Our DFT code often warns that a k-mesh, which is shifted off Γ, lacks the crystal's symmetry. For 107 bulk crystals with that warning, the HSE06 gaps were within 0.1 eV of VASP's. Its effect on the slabs is untested.", "warnings": ["Nothing tests how far the two crystals would react in time, or whether this interface could be grown. Other faces, endings or oxygen contents can give very different values."], "substrate": {"formula": "Be2C", "space_group": "Fm-3m", "lattice_lengths_A": [4.325, 4.325, 4.325], "face": "(111)", "cells_in_the_ending": 1, "outer_planes_before_relaxing": "Be, C at 0.6 Å, Be at 1.2 Å, Be at 2.5 Å", "on_the_relaxed_bare_face": "each element's outermost atom lies at a depth of 0.0 Å for Be and 0.5 Å for C", "hse06_gap_eV": 1.91, "r2scan_rvv10_gap_without_spin_orbit_coupling_eV": 1.5, "spin_orbit_coupling_included": false, "bare_ionisation_energy_eV": 3.95, "bare_electron_affinity_eV": 2.04}, "film": {"formula": "Ti2AlC", "space_group": "P6_3/mmc", "lattice_lengths_A": [3.052, 3.052, 13.682], "face": "(0001)", "cells_in_the_ending": 1, "outer_planes_before_relaxing": "Ti, C at 1.1 Å, Ti at 2.3 Å", "on_the_relaxed_bare_face": "each element's outermost atom lies at a depth of 0.0 Å for Ti, 1.1 Å for C and 4.6 Å for Al", "note": "The lattice lengths are the unstrained crystal's, and the bare levels the strained film's.", "bare_work_function_eV": 4.82}, "fit": "1 cell of Ti₂AlC(0001) on 1 of Be₂C(111), with [2-1-10] along [10-1], in 8.1 Å² and 32 atoms; the film is strained by +0.2% and +0.2% in the plane and −0.1% along its normal", "values": {"electron_barrier_eV": 1.1, "hole_barrier_eV": 0.81, "work_of_separation_J_per_m2": 3.66, "shortest_distance_across_A": 2.36, "interface_dipole_eV": 1.68}, "standard_errors": {}, "definitions": {"electron_barrier_eV": "The substrate's conduction edge less the Fermi level.", "hole_barrier_eV": "The Fermi level less the substrate's valence edge.", "work_of_separation_J_per_m2": "The energy to part the interface into two relaxed slabs, with the film still strained.", "shortest_distance_across_A": "The shortest distance between an atom of the substrate and one of the film.", "interface_dipole_eV": "How far joining raises the film's levels against the substrate's, from where a common vacuum level puts them."}, "search": ["the learned potential PET-MAD, with D3's dispersion, relaxed 32 placings of 2 pairs of endings, and has a work of separation of 4.55 J/m² for this one", "Be₂C ends, before relaxing and in one cell of its face, in Be, C at 0.6 Å, Be at 1.2 Å, Be at 2.5 Å", "Ti₂AlC ends, before relaxing and in one cell of its face, in Ti, C at 1.1 Å, Ti at 2.3 Å"], "other_endings": [], "bonding": "shortest distance across 2.36 Å (Ti–C, the film's atom first); contacts within 1.17 times their covalent radii and 0.7 Å of both atoms' shortest: Ti–C 12.3 per nm² at 2.36 Å, Ti–Be 37.0 per nm² at 2.55–2.56 Å", "structure": {"cell_A": [[3.058, 0.0, 0.0], [-1.529, 2.649, 0.0], [0.0, 0.0, 44.8]], "symbols": "Be C Be Be C Be Be C Be Be C Be Be C Be Be C Be Be C Be Be C Be Al Ti C Ti Al Ti C Ti", "substrate_atoms": 24, "positions_from_the_learned_potential_A": [[1.53, 0.88, 6.59], [0.0, 1.77, 7.06], [0.0, 0.0, 7.68], [0.0, 1.77, 8.94], [0.0, 0.0, 9.57], [1.53, 0.88, 10.18], [-0.0, 0.0, 11.42], [1.53, 0.88, 12.05], [0.0, 1.77, 12.67], [1.53, 0.88, 13.92], [0.0, 1.77, 14.54], [-0.0, 0.0, 15.17], [0.0, 1.77, 16.42], [-0.0, 0.0, 17.04], [1.53, 0.88, 17.67], [-0.0, 0.0, 18.91], [1.53, 0.88, 19.54], [0.0, 1.77, 20.16], [1.53, 0.88, 21.4], [-0.0, 1.76, 22.02], [1.53, 2.65, 22.64], [-0.0, 1.76, 23.88], [1.53, 2.65, 24.51], [1.52, 0.88, 25.02], [1.53, 0.88, 38.21], [1.52, 2.64, 35.98], [-0.0, 1.76, 34.82], [1.52, 0.88, 33.68], [1.52, 2.64, 31.43], [1.52, 0.88, 29.18], [-0.01, 1.76, 28.03], [1.52, 2.64, 26.87]], "relaxed_positions_A": [[1.53, 0.88, 6.59], [0.0, 1.77, 7.06], [0.0, 0.0, 7.68], [0.0, 1.77, 8.94], [0.0, 0.0, 9.57], [1.53, 0.88, 10.18], [0.0, 0.0, 11.42], [1.53, 0.88, 12.05], [0.0, 1.77, 12.67], [1.53, 0.88, 13.92], [0.0, 1.77, 14.54], [0.0, 0.0, 15.17], [0.0, 1.77, 16.42], [0.0, 0.0, 17.04], [1.53, 0.88, 17.67], [0.0, 0.0, 18.91], [1.53, 0.88, 19.54], [0.0, 1.77, 20.16], [1.53, 0.88, 21.4], [-0.0, 1.76, 22.03], [1.53, 2.65, 22.65], [-0.0, 1.76, 23.91], [1.53, 2.65, 24.54], [1.52, 0.88, 25.05], [1.53, 0.88, 38.24], [1.53, 2.64, 36.01], [-0.0, 1.76, 34.85], [1.53, 0.88, 33.71], [1.53, 2.64, 31.46], [1.52, 0.88, 29.21], [-0.01, 1.76, 28.05], [1.53, 2.64, 26.9]], "largest_force_eV_per_A": 0.031}, "run_times": ["structure search with the learned potential PET-MAD and D3 (32 atoms): 126 s on 16 vCPUs (AMD EPYC).", "r²SCAN+rVV10 potentials and edges of a bulk crystal in our DFT code (3 atoms): 4 s on 16 vCPUs (AMD EPYC).", "HSE06 band edges of a bulk crystal in our DFT code (3 atoms): 5 s on 16 vCPUs (AMD EPYC).", "r²SCAN+rVV10 relaxation of a slab in our DFT code, 3 runs (8 to 32 atoms): 21 to 84 s each on 16 vCPUs (AMD EPYC, Intel Xeon).", "r²SCAN+rVV10 single point of a slab in our DFT code, 3 runs (8 to 32 atoms): 11 to 47 s each on 16 vCPUs (Intel Xeon)."]}